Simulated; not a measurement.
{"property": "how strain changes a point defect's energies", "host": "polar Hf0.5Zr0.5O2 with its cations ordered", "formula": "HfZrO4", "defect": "La on a site of Zr paired with Sr on a site of Hf", "symbol": "La_Zr–Sr_Hf", "method": "Plane-wave PAW DFT, in a supercell of 144 sites with one k-point away from Γ, Gaussian smearing of 0.01 eV and no symmetry, at 0 K and without vibrations, dispersion or spin–orbit coupling. Each charge starts from its own lowest site, structure and spin, which a search of many sites, rebonded shapes and random moves had found in r²SCAN and HSE06, without strain and with an older build. HSE06 relaxed the atoms to 0.005 eV/Å without strain, and to 0.01 at each strain of the series. DD-r²SCAN and r²SCAN each moved the atoms again, without strain. Each method has its own lattice and elastic constants, and its cutoff's middle is 510 eV in HSE06, 570 eV in DD-r²SCAN and 570 eV in r²SCAN. DD-r²SCAN is a dielectric-dependent global hybrid on r²SCAN, whose 20.5% of exact exchange is the inverse of r²SCAN's optical permittivity. Each relaxed cell was searched for lower electronic states, with an open shell's net spin held. A strained one starts from the unstrained structure and magnetic order, so another form may come lower under strain. Dipoles come from the stress less the perfect supercell's, averaged over the defect's own symmetry. Charged formation energies have Kumagai and Oba's correction, with r²SCAN's static permittivity and its slope in the strain. Their dipoles take the band edge's own slope, in place of the program's estimated offset.", "known_error": "Against measurements, and as a share of their mean size, HSE06 missed the volumes of 12 dopants in Si, Ge, GaAs and diamond by 20% on average, the pressure shifts of 16 levels in Si, Ge, GaAs and InP by 19%, and the traceless dipoles of 6 defects in Si and diamond by 26%, with every clear sign right. Most of those levels' shifts are largely the band's own. No other host was checked, and so no oxide or nitride.", "definitions": "Strain and stress are positive in tension. The conventional cell's a lies along x and its b in the plane of x and y, and tensors are listed as xx, yy, zz, yz, xz and xy. The elastic dipole is minus the formation energy's slope in the strain, with the atoms' chemical potentials fixed. The relaxation volume is that energy's slope in the pressure, where 1 Å³ is 6.24 meV/GPa. It's the crystal's change of volume at a fixed number of sites. An atom's listed neighbours are only its nearest, and may leave out bonds that are over about a tenth longer. A charged defect's values depend on where its electrons go, and have the Fermi level tied to the valence band's top unless they name the conduction band. Where a strain splits either edge, dipoles and slopes take its mean, while the series takes the highest valence state and the lowest conduction one. Under biaxial strain the crystal is a film on the named plane with a free face, and under uniaxial stress a bar along the named direction with free sides, both by linear elasticity. The values hold only for the printed form and its copies under the host's symmetry. Any form on an unlike site or along an unlike bond wasn't strained, though it can lie close in energy and have slopes of the other sign.", "notes": ["At the charge -3: In the search this pair lay above its separated parts at every Fermi level, so it isn't bound, and would last only while they can't move.", "By the search it can also take the charge +1 and +2, at which it wasn't strained.", "All the methods share a supercell and k-point that needn't have the host's symmetry. Where an unpaired electron has nearly equal orbitals to choose from, that can pick one or turn the dipole."], "host_crystal": {"space_group": "Pc", "a_b_c_Å": {"HSE06": [5.256, 5.046, 5.072], "DD-r²SCAN": [5.242, 5.034, 5.059], "r²SCAN": [5.265, 5.051, 5.078]}, "β_in_HSE06_degrees": 90.2, "volume_per_atom_Å3": {"HSE06": 11.21, "DD-r²SCAN": 11.13, "r²SCAN": 11.25}, "bulk_modulus_GPa": {"HSE06": 215, "DD-r²SCAN": 227, "r²SCAN": 214}, "elastic_constants_in_HSE06_GPa": {"C11": 370, "C12": 141, "C13": 105, "C22": 415, "C23": 132, "C25": 3, "C33": 406, "C35": 3, "C44": 95, "C46": -2, "C55": 88, "C66": 130}, "band_gap_eV": {"HSE06": 5.63, "DD-r²SCAN": 6.36, "r²SCAN": 4.47}, "gap_under_pressure_meV_per_GPa": {"HSE06": 10.9, "DD-r²SCAN": 13.5, "r²SCAN": 13.0}, "dipole_to_add_per_unit_charge_for_the_conduction_band_in_HSE06_eV": [-0.3, 3.6, 4.3, 0.0, 0.6, 0.0]}, "states": [{"charge": 0, "net_spin_μB": 1, "structure_in_HSE06": {"point_group_within_0.04_Å": "1", "in_words": "One Sr has 7 O at 2.31 to 2.48 Å, and lies on a site of Hf, which in the perfect crystal has 7 neighbours at a mean 2.15 Å. One La has 7 O at 2.19 to 2.58 Å and 1 O at 2.91 Å, and lies on a site of Zr, which in the perfect crystal has 7 neighbours at a mean 2.16 Å. The host's other largest moves are O by 0.96 Å, O by 0.43 Å, O by 0.37 Å and O by 0.33 Å. The largest moments, in μB, are 0.49 on O and 0.41 on O.", "nearest_atoms_Å": ["La -0.10 1.29 -1.29", "Sr 0.10 -1.29 1.29", "O 0.68 -0.61 -2.06", "O 1.30 2.48 0.09", "O -1.36 -2.45 2.64", "O -1.34 2.80 -2.62", "O 1.90 -0.10 0.30", "O -1.59 0.07 0.29", "O 1.52 2.45 -2.62", "O 0.77 -0.28 3.35", "O 1.36 -2.84 -0.08", "O 1.47 -2.78 2.62", "O -1.41 2.81 0.11", "O -1.53 -2.56 -0.09", "O -2.27 0.22 -2.21", "O -3.00 -0.23 0.44", "O -4.44 -0.31 -2.03"]}, "Bader_charges_and_volumes_in_HSE06": "Sr +1.60 e and 14.2 Å³; La +2.19 e and 16.4 Å³; the perfect host's Hf +2.78 e and 9.7 Å³; the perfect host's O -1.38 e and 11.9 Å³; the perfect host's Zr +2.74 e and 9.8 Å³", "elastic_dipole_eV": {"HSE06": [27.0, 45.8, 44.1, 3.2, -0.5, -0.8], "DD-r²SCAN": [28.4, 47.1, 45.2, 3.7, -0.4, -1.3], "r²SCAN": [27.4, 45.0, 43.4, 3.2, -0.8, -0.7]}, "relaxation_volume_Å3": {"HSE06": 28.4, "DD-r²SCAN": 28.1, "r²SCAN": 28.4}, "slopes_of_the_formation_energy": {"meV_per_%_of_biaxial_strain": {"(0 0 1)": {"HSE06": -470, "DD-r²SCAN": -483, "r²SCAN": -463}}, "meV_per_%_of_strain_under_uniaxial_stress": {"[1 0 0]": {"HSE06": -65, "DD-r²SCAN": -62, "r²SCAN": -63}}}}, {"charge": -1, "net_spin_μB": 0, "structure_in_HSE06": {"point_group_within_0.1_Å": "1", "in_words": "One Sr has 7 O at 2.30 to 2.50 Å, and lies on a site of Hf, which in the perfect crystal has 7 neighbours at a mean 2.15 Å. One La has 7 O at 2.20 to 2.52 Å and 1 O at 2.86 Å, and lies on a site of Zr, which in the perfect crystal has 7 neighbours at a mean 2.16 Å. The host's other largest moves are O by 0.94 Å, O by 0.38 Å, O by 0.35 Å and Hf by 0.32 Å.", "nearest_atoms_Å": ["La -0.09 1.29 -1.28", "Sr 0.09 -1.29 1.28", "O 0.73 -0.58 -2.10", "O -1.39 -2.42 2.62", "O 1.30 2.51 0.11", "O 1.87 -0.09 0.28", "O -1.61 0.09 0.33", "O -1.33 2.83 -2.61", "O 0.74 -0.28 3.36", "O 1.52 2.47 -2.62", "O -2.01 0.22 -2.25", "O 1.35 -2.83 -0.09", "O 1.45 -2.77 2.62", "O -1.42 2.82 0.11", "O -1.56 -2.51 -0.14", "O -3.03 -0.19 0.41", "Hf -2.53 1.65 1.39"]}, "Bader_charges_and_volumes_in_HSE06": "Sr +1.59 e and 14.2 Å³; La +2.19 e and 16.3 Å³", "elastic_dipole_eV": {"HSE06": [28.0, 45.2, 44.4, 4.4, -2.4, 1.8], "DD-r²SCAN": [29.5, 46.8, 45.7, 4.8, -2.4, 1.7], "r²SCAN": [28.2, 44.9, 44.0, 4.4, -2.4, 1.6]}, "relaxation_volume_Å3": {"HSE06": 28.6, "DD-r²SCAN": 28.4, "r²SCAN": 28.8}, "relaxation_volume_with_the_Fermi_level_at_the_conduction_band_Å3": {"HSE06": 26.9, "DD-r²SCAN": 26.3, "r²SCAN": 26.7}, "slopes_of_the_formation_energy": {"meV_per_%_of_biaxial_strain": {"(0 0 1)": {"HSE06": -473, "DD-r²SCAN": -488, "r²SCAN": -465}}, "meV_per_%_of_strain_under_uniaxial_stress": {"[1 0 0]": {"HSE06": -76, "DD-r²SCAN": -73, "r²SCAN": -70}}}}, {"charge": -3, "net_spin_μB": 0, "structure_in_HSE06": {"point_group_within_0.1_Å": "1", "in_words": "One La has 7 O at 2.23 to 2.48 Å and 1 O at 2.71 Å, and lies 0.19 Å from a site of Zr, which in the perfect crystal has 7 neighbours at a mean 2.16 Å. One Sr has 7 O at 2.30 to 2.48 Å, and lies on a site of Hf, which in the perfect crystal has 7 neighbours at a mean 2.15 Å. The host's other largest moves are O by 0.46 Å, O by 0.37 Å, O by 0.36 Å and O by 0.34 Å.", "nearest_atoms_Å": ["Sr 1.38 0.02 1.25", "La -1.38 -0.02 -1.25", "O -0.49 -1.75 -2.34", "O -0.12 1.40 -0.03", "O 0.27 -1.66 0.14", "O -0.07 1.24 2.60", "O 3.32 -1.01 0.34", "O -3.36 -0.98 -2.17", "O -2.17 -0.94 0.80", "O 2.04 -0.92 3.37", "O 2.76 1.55 2.58", "O 0.21 1.23 -2.66", "O -2.63 1.57 -2.65", "O 2.67 1.61 -0.14", "O -2.85 1.52 0.03"]}, "Bader_charges_and_volumes_in_HSE06": "La +2.18 e and 15.9 Å³; Sr +1.59 e and 14.0 Å³", "elastic_dipole_eV": {"HSE06": [29.6, 47.5, 46.5, 7.0, 0.0, 0.2], "DD-r²SCAN": [31.8, 49.4, 48.3, 7.2, -0.2, 0.2], "r²SCAN": [30.0, 46.8, 46.4, 6.8, -0.2, 0.2]}, "relaxation_volume_Å3": {"HSE06": 30.1, "DD-r²SCAN": 30.2, "r²SCAN": 30.3}, "relaxation_volume_with_the_Fermi_level_at_the_conduction_band_Å3": {"HSE06": 24.8, "DD-r²SCAN": 23.7, "r²SCAN": 24.1}, "slopes_of_the_formation_energy": {"meV_per_%_of_biaxial_strain": {"(0 0 1)": {"HSE06": -500, "DD-r²SCAN": -522, "r²SCAN": -489}}, "meV_per_%_of_strain_under_uniaxial_stress": {"[1 0 0]": {"HSE06": -83, "DD-r²SCAN": -85, "r²SCAN": -79}}}}], "levels": [{"transition": "(0/-1)", "above_the_valence_band_eV": {"HSE06": 0.79, "DD-r²SCAN": 1.13, "r²SCAN": 0.17}, "growth_of_its_distance_from_the_valence_band_meV_per_GPa": {"HSE06": 2, "DD-r²SCAN": 2, "r²SCAN": 2}, "growth_of_its_distance_from_the_conduction_band_meV_per_GPa": {"HSE06": 9, "DD-r²SCAN": 11, "r²SCAN": 11}}, {"transition": "(-1/-3)", "notes": ["These charges' lowest forms are different centres, on unlike sites, along unlike axes or with their parts exchanged. So this level and its shifts hold only if the defect can move from one to the other."], "above_the_valence_band_eV": {"HSE06": 1.46, "DD-r²SCAN": 1.75, "r²SCAN": 0.62}, "growth_of_its_distance_from_the_valence_band_meV_per_GPa": {"HSE06": 4, "DD-r²SCAN": 5, "r²SCAN": 5}, "growth_of_its_distance_from_the_conduction_band_meV_per_GPa": {"HSE06": 6, "DD-r²SCAN": 8, "r²SCAN": 8}}], "agreement_of_the_methods": "Each of the defect's volumes and slopes has 3 methods. Of the 14 that aren't close to zero, they agree on every sign, and their range is a median 5% of the largest size. They agree on the order of the charges' volumes.", "series_in_HSE06": {"hydrostatic_pressure": {"volume_change_%": [-1.5, 0.0, 1.5], "pressure_GPa": [3.38, 0.0, -3.06], "band_gap_eV": [5.668, 5.627, 5.598], "charge_0": {"change_in_formation_energy_meV": [578, 0, -564], "mean_distance_from_Sr_to_its_7_nearest_O_Å": [2.385, 2.399, 2.413], "mean_distance_from_La_to_its_5_nearest_O_Å": [2.323, 2.336, 2.349]}, "charge_-1": {"change_in_formation_energy_meV": [587, 0, -566], "mean_distance_from_Sr_to_its_7_nearest_O_Å": [2.384, 2.397, 2.411], "mean_distance_from_La_to_its_6_nearest_O_Å": [2.346, 2.359, 2.373]}, "charge_-3": {"change_in_formation_energy_meV": [627, 0, -595], "mean_distance_from_La_to_its_7_nearest_O_Å": [2.369, 2.381, 2.394], "mean_distance_from_Sr_to_its_7_nearest_O_Å": [2.378, 2.392, 2.407]}, "(0/-1)_above_the_valence_band_eV": [0.8, 0.79, 0.789], "(-1/-3)_between_different_centres_above_the_valence_band_eV": [1.483, 1.463, 1.448]}, "biaxial_strain_on_(0 0 1)": {"strain_%": [-2.0, -1.0, 0.0, 1.0, 2.0], "stress_GPa": [-10.21, -4.89, 0.0, 4.36, 8.01], "volume_change_per_unit_strain": 1.42, "band_gap_eV": [5.648, 5.638, 5.627, 5.625, 5.643], "rise_of_the_valence_top_beyond_its_mean_slope_meV": [0, -1, 0, -4, -19], "charge_0": {"change_in_formation_energy_meV": [924, 468, 0, -468, -918], "mean_distance_from_Sr_to_its_7_nearest_O_Å": [2.378, 2.388, 2.399, 2.411, 2.424], "mean_distance_from_La_to_its_5_nearest_O_Å": [2.313, 2.324, 2.336, 2.349, 2.362]}, "charge_-1": {"change_in_formation_energy_meV": [933, 472, 0, -466, -902], "mean_distance_from_Sr_to_its_7_nearest_O_Å": [2.379, 2.387, 2.397, 2.409, 2.421], "mean_distance_from_La_to_its_6_nearest_O_Å": [2.333, 2.346, 2.359, 2.373, 2.388]}, "charge_-3": {"change_in_formation_energy_meV": [977, 503, 0, -497, -955], "mean_distance_from_La_to_its_7_nearest_O_Å": [2.364, 2.372, 2.381, 2.391, 2.402], "mean_distance_from_Sr_to_its_7_nearest_O_Å": [2.373, 2.382, 2.392, 2.404, 2.417]}, "(0/-1)_above_the_valence_band_eV": [0.799, 0.794, 0.79, 0.792, 0.807], "(-1/-3)_between_different_centres_above_the_valence_band_eV": [1.486, 1.479, 1.463, 1.448, 1.437]}, "uniaxial_stress_along_[1 0 0]": {"strain_%": [-1.0, 0.0, 1.0], "stress_GPa": [-3.24, 0.0, 2.98], "volume_change_per_unit_strain": 0.55, "band_gap_eV": [5.607, 5.627, 5.648], "charge_0": {"change_in_formation_energy_meV": [61, 0, -68], "mean_distance_from_Sr_to_its_7_nearest_O_Å": [2.393, 2.399, 2.404], "mean_distance_from_La_to_its_5_nearest_O_Å": [2.334, 2.336, 2.339]}, "charge_-1": {"change_in_formation_energy_meV": [72, 0, -77], "mean_distance_from_Sr_to_its_7_nearest_O_Å": [2.392, 2.397, 2.402], "mean_distance_from_La_to_its_6_nearest_O_Å": [2.357, 2.359, 2.362]}, "charge_-3": {"change_in_formation_energy_meV": [83, 0, -84], "mean_distance_from_La_to_its_7_nearest_O_Å": [2.377, 2.381, 2.385], "mean_distance_from_Sr_to_its_7_nearest_O_Å": [2.387, 2.392, 2.397]}, "(0/-1)_above_the_valence_band_eV": [0.8, 0.79, 0.781], "(-1/-3)_between_different_centres_above_the_valence_band_eV": [1.469, 1.463, 1.459]}}, "run_times": ["HSE06 relaxation and search for lower states of the perfect supercell, in the DFT code (144 atoms): 38 s on one H100.", "HSE06 relaxation and search for lower states, in the DFT code, 3 runs (144 atoms): 39 to 53 s each on one H100.", "HSE06 relaxations and searches for lower states under strain of the perfect supercell, in the DFT code, 2 runs (144 atoms): 71 to 140 s each on one H200.", "HSE06 relaxations and searches for lower states under strain of the perfect supercell, in the DFT code (144 atoms): 72 s on one H100.", "HSE06 relaxations and searches for lower states under strain, in the DFT code, 3 runs (144 atoms): 263 to 286 s each on one H100.", "DD-r²SCAN relaxation and search for lower states of the perfect supercell, in the DFT code (144 atoms): 51 s on one H100.", "DD-r²SCAN relaxation and search for lower states, in the DFT code, 3 runs (144 atoms): 51 to 63 s each on one H100.", "r²SCAN relaxation and search for lower states of the perfect supercell, in the DFT code (144 atoms): 185 s on 8 vCPUs (AMD EPYC).", "r²SCAN relaxation and search for lower states, in the DFT code, 3 runs (144 atoms): 332 to 622 s each on 8 vCPUs (AMD EPYC 9755)."]}